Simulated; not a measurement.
{"material": "P-3m1 Ta₂C(0001) on R-3m RbHoO₂(0001)", "family": "metals on semiconductors and insulators", "design": {"substrate": "RbHoO2", "film": "Ta2C", "fit": 1}, "method": "One abrupt interface between two stoichiometric slabs in vacuum, at 0 K, with the film strained to the substrate. Indices are on the axes of each space group's standard setting. Each crystal was relaxed beforehand in r²SCAN+rVV10 in VASP. The learned potential PET-MAD ranked its faces and endings, and with D3 chose the arrangement, and but for magnetic metals and some other magnets set the film's thinning and inner displacements and each slab's far face, which DFT holds as they are. r²SCAN+rVV10 in our DFT code (PAW, 480 eV, dipole correction) relaxed up to 6 Å on each side of the interface, and the same atoms of each slab alone, for up to three pairs of endings. The values are those of the pair with the highest work of separation less the cost of its two cuts, which is the potential's less what the bare slabs gain in DFT. Band edges are those of the unstrained bulk crystals in HSE06, plus any spin–orbit shift from r²SCAN in VASP, lined up by the atoms' potentials in each slab's middle, and followed to the interface along any field there.", "check_against_measurements": {"summary": "The barriers were compared with published measurements on 249 pairs, whatever face was measured and with a pair's two barriers related by its measured gap, and were 0.45 eV off for electrons and 0.53 for holes (root mean square), with the largest misses on wide gaps. Their differences between two substrates under one metal beat predicting none, though for electrons only narrowly without the gaps of over 5 eV, but those between two metals on one substrate didn't: they were 0.44 eV off against 0.38, though 70% of those measured at 0.2 eV or more had the right sign. The works were compared with those of 62 pairs, mostly from liquid drops on ceramics or glass and then raised by 28% (the median by which the solid metals' calculated surface energies exceed their liquids' measured surface tensions), and were 0.76 J/m² too high on average, most of all on nitrides, SiC and diamond, and their differences were worse than predicting none (1.04 against 0.54 J/m²). The dipole is unchecked. Where two metals' barriers were calculated to differ by 0.65 eV or more, the measured difference was typically a third of that, so a ranking of metals is the calculation's, and may not hold in real contacts. The 25 electron barriers that were calculated at 0.6 eV or less, with 1.5 eV or more for holes, were 0.5 eV too low on average. About a fifth of the library was added after this comparison: most of its magnets, ordered alloys and semimetals, every crystal of over 24 atoms, and those with Pr, Nd or a noble gas. Eleven electron barriers with those metals, seven of them Cr's, were then 0.77 eV off, or 0.43 without Cr on BN, which was 2.2 eV too low. Three more were stopped unfinished.", "properties": {"electron barrier": {"bar": "missed, with an error in a change of substrate of 0.63 eV, against a bar of 0.40 and 1.31 for predicting no change", "least_change_taken_as_resolved": "0.65 eV"}, "hole barrier": {"bar": "missed, with an error in a change of substrate of 0.80 eV, against a bar of 0.40 and 1.71 for predicting no change", "least_change_taken_as_resolved": "0.8 eV"}}, "failed": {"a barrier's change between two metals on one substrate": "an error of 0.44 eV, against a bar of 0.40 and 0.38 for predicting no change", "work of separation": "an error in a change of 1.04 J/m², against a bar of 0.45 and 0.54 for predicting no change"}}, "known_limit": "Against measurements of liquid metals on crystals with a gap, this method's works of separation did worse than predicting no change. They are those of ideal, clean faces, and can be many times the measured ones, above all on diamond, SiC and nitrides. Where our DFT code holds a lanthanide's 4f shell in the core, it uses pslibrary's PAW files with an added f projector. That projector was set by agreement with VASP, so a repeat in VASP isn't wholly independent.", "warnings": ["The 4f electrons of Ho are held in the core, as for a trivalent atom, by pslibrary's PAW files with an added f projector that was set by agreement with VASP.", "Nothing tests how far the two crystals would react in time, or whether this interface could be grown. Other faces, endings or oxygen contents can give very different values."], "caution": "Some of these results are doubtful; see the notes after them.", "substrate": {"formula": "RbHoO2", "space_group": "R-3m", "lattice_lengths_A": [3.446, 3.446, 19.424], "face": "(0001)", "cells_in_the_ending": 2, "outer_planes_before_relaxing": "Rb, O₂ at 2.1 Å", "on_the_relaxed_bare_face": "each element's outermost atom lies at a depth of 0.0 Å for Rb, 1.8 Å for O and 2.9 Å for Ho", "hse06_gap_eV": 5.06, "r2scan_rvv10_gap_without_spin_orbit_coupling_eV": 4.07, "spin_orbit_coupling_included": true, "bare_ionisation_energy_eV": 2.21, "bare_electron_affinity_eV": -2.85}, "film": {"formula": "Ta2C", "space_group": "P-3m1", "lattice_lengths_A": [3.103, 3.103, 4.935], "face": "(0001)", "cells_in_the_ending": 1, "outer_planes_before_relaxing": "Ta, C at 1.3 Å, Ta at 2.5 Å", "on_the_relaxed_bare_face": "each element's outermost atom lies at a depth of 0.0 Å for Ta and 1.3 Å for C", "note": "The lattice lengths are the unstrained crystal's, and the bare levels the strained film's.", "bare_work_function_eV": 5.11}, "fit": "8 cells of Ta₂C(0001) on 6 of RbHoO₂(0001), with [11-20] along [1-100], in 61.7 Å² and 144 atoms; the film is strained by −3.8% and −3.8% in the plane and +2.8% along its normal", "values": {"electron_barrier_eV": 4.33, "hole_barrier_eV": 0.73, "work_of_separation_J_per_m2": 0.49, "shortest_distance_across_A": 3.99, "interface_dipole_eV": 3.63}, "standard_errors": {}, "definitions": {"electron_barrier_eV": "The substrate's conduction edge less the Fermi level.", "hole_barrier_eV": "The Fermi level less the substrate's valence edge.", "work_of_separation_J_per_m2": "The energy to part the interface into two relaxed slabs, with the film still strained.", "shortest_distance_across_A": "The shortest distance between an atom of the substrate and one of the film.", "interface_dipole_eV": "How far joining raises the film's levels against the substrate's, from where a common vacuum level puts them."}, "search": ["the learned potential PET-MAD, with D3's dispersion, relaxed 32 placings, and has a work of separation of 0.80 J/m² for this one", "RbHoO₂(0001) is made neutral by a partly filled outer plane, and ends, before relaxing and in 2 cells of its face, in Rb, O₂ at 2.1 Å", "Ta₂C ends, before relaxing and in one cell of its face, in Ta, C at 1.3 Å, Ta at 2.5 Å", "the potential has no spin, and was given Y in place of Ho"], "other_endings": [], "bonding": "shortest distance across 3.99 Å (Ta–Rb, the film's atom first); contacts within 1.17 times their covalent radii and 0.7 Å of both atoms' shortest: Ta–Rb 9.7 per nm² at 3.99–4.41 Å", "structure": {"cell_A": [[-5.168, -2.984, 0.0], [5.168, -8.952, 0.0], [0.0, 0.0, 50.4]], "symbols": "Rb O O Ho Ho O O Rb Rb O O Ho Ho O O Rb Rb O O Ho Ho O O Rb Rb O O Ho Ho O O Rb Rb O O Ho Ho O O Rb Rb O O Ho Ho O O Rb Rb O O Ho Ho O O Rb Rb O O Ho Ho O O Rb Rb O O Ho Ho O O Rb Ta C Ta Ta C Ta Ta C Ta Ta C Ta Ta C Ta Ta C Ta Ta C Ta Ta C Ta Ta C Ta Ta C Ta Ta C Ta Ta C Ta Ta C Ta Ta C Ta Ta C Ta Ta C Ta Ta C Ta Ta C Ta Ta C Ta Ta C Ta Ta C Ta Ta C Ta Ta C Ta Ta C Ta", "substrate_atoms": 72, "positions_from_the_learned_potential_A": [[-0.13, -6.04, 7.37], [-1.68, -6.94, 9.32], [1.66, -7.0, 9.21], [1.73, -4.97, 10.31], [-0.02, -7.96, 10.46], [0.02, -5.95, 11.59], [3.41, -5.99, 11.53], [1.72, -6.96, 13.64], [-1.72, -6.96, 13.64], [-0.0, -7.96, 15.74], [1.72, -4.97, 15.74], [-1.72, -8.95, 16.87], [-0.0, -5.97, 16.87], [1.72, -6.96, 18.01], [-1.72, -6.96, 18.01], [1.72, -4.97, 20.11], [-0.0, -7.96, 20.11], [-0.02, -5.98, 22.09], [-1.68, -8.93, 22.14], [-1.72, -6.96, 23.41], [1.74, -6.96, 23.26], [1.69, -4.99, 24.36], [0.07, -7.91, 24.47], [0.2, -5.85, 26.42], [-1.85, -3.06, 7.37], [-3.41, -3.95, 9.32], [-0.07, -4.01, 9.21], [0.0, -1.98, 10.31], [-1.74, -4.98, 10.46], [-1.7, -2.97, 11.59], [1.68, -3.0, 11.53], [-0.0, -3.98, 13.64], [-3.45, -3.98, 13.64], [-1.72, -4.97, 15.74], [-0.0, -1.99, 15.74], [-3.45, -5.97, 16.87], [-1.72, -2.98, 16.87], [-0.0, -3.98, 18.01], [-3.45, -3.98, 18.01], [-0.0, -1.99, 20.11], [-1.72, -4.97, 20.11], [-1.75, -2.99, 22.09], [-3.41, -5.94, 22.14], [-3.46, -3.98, 23.39], [0.01, -3.97, 23.27], [-0.04, -2.01, 24.37], [-1.66, -4.93, 24.46], [-1.65, -2.93, 26.39], [1.59, -9.03, 7.37], [0.04, -9.92, 9.32], [3.38, -9.98, 9.21], [3.45, -7.95, 10.31], [1.71, -10.95, 10.46], [1.74, -8.94, 11.59], [5.13, -8.97, 11.53], [3.45, -9.95, 13.64], [-0.0, -9.95, 13.64], [1.72, -10.94, 15.74], [3.45, -7.96, 15.74], [-0.0, -11.94, 16.87], [1.72, -8.95, 16.87], [3.45, -9.95, 18.01], [-0.0, -9.95, 18.01], [3.45, -7.96, 20.11], [1.72, -10.94, 20.11], [1.71, -8.96, 22.09], [0.03, -11.91, 22.14], [-0.01, -9.95, 23.41], [3.45, -9.94, 23.27], [3.4, -7.98, 24.37], [1.78, -10.9, 24.46], [1.87, -8.85, 26.41], [-1.74, -3.92, 43.03], [-0.02, -3.92, 41.72], [-0.88, -2.43, 40.41], [-1.74, -3.92, 37.95], [-0.02, -3.92, 36.65], [-0.88, -2.43, 35.36], [-1.74, -3.93, 32.9], [-0.02, -3.93, 31.6], [-0.88, -2.44, 30.33], [3.43, -9.89, 43.03], [-0.02, -0.94, 41.72], [4.29, -8.4, 40.41], [3.42, -9.89, 37.95], [-0.02, -0.94, 36.65], [4.28, -8.4, 35.36], [3.43, -9.9, 32.91], [-0.02, -0.94, 31.6], [4.28, -8.4, 30.3], [0.84, -2.43, 43.03], [-2.6, -5.41, 41.72], [-3.47, -3.92, 40.41], [0.84, -2.43, 37.95], [-2.61, -5.41, 36.65], [-3.47, -3.92, 35.36], [0.84, -2.44, 32.9], [-2.61, -5.42, 31.6], [-3.47, -3.93, 30.31], [0.84, -11.38, 43.03], [-2.6, -2.43, 41.72], [1.7, -9.89, 40.41], [0.84, -11.38, 37.95], [-2.61, -2.43, 36.65], [1.7, -9.89, 35.36], [0.84, -11.39, 32.9], [-2.61, -2.44, 31.6], [1.7, -9.9, 30.33], [0.84, -8.39, 43.03], [2.56, -8.4, 41.72], [1.7, -6.91, 40.41], [0.84, -8.4, 37.95], [2.56, -8.4, 36.65], [1.7, -6.91, 35.36], [0.84, -8.41, 32.9], [2.57, -8.41, 31.61], [1.7, -6.91, 30.33], [0.84, -5.41, 43.03], [2.56, -5.41, 41.72], [1.7, -3.92, 40.41], [0.84, -5.41, 37.95], [2.56, -5.41, 36.65], [1.7, -3.92, 35.36], [0.84, -5.42, 32.9], [2.56, -5.42, 31.61], [1.7, -3.93, 30.31], [3.43, -6.9, 43.03], [-0.02, -9.89, 41.72], [-0.88, -8.4, 40.41], [3.42, -6.91, 37.95], [-0.02, -9.89, 36.65], [-0.88, -8.4, 35.36], [3.42, -6.91, 32.9], [-0.03, -9.9, 31.61], [-0.89, -8.41, 30.3], [-1.74, -6.9, 43.03], [-0.02, -6.9, 41.72], [-0.88, -5.41, 40.41], [-1.74, -6.91, 37.95], [-0.02, -6.91, 36.65], [-0.88, -5.41, 35.36], [-1.75, -6.91, 32.91], [-0.03, -6.92, 31.61], [-0.89, -5.42, 30.33]], "relaxed_positions_A": [[-0.13, -6.04, 7.37], [-1.68, -6.94, 9.32], [1.66, -7.0, 9.21], [1.73, -4.97, 10.31], [-0.02, -7.96, 10.46], [0.02, -5.95, 11.59], [3.41, -5.99, 11.53], [1.72, -6.96, 13.64], [-1.72, -6.96, 13.64], [0.0, -7.96, 15.74], [1.72, -4.97, 15.74], [-1.72, -8.95, 16.87], [0.0, -5.97, 16.87], [1.72, -6.96, 18.01], [-1.72, -6.96, 18.01], [1.72, -4.97, 20.11], [0.0, -7.96, 20.11], [-0.02, -5.98, 22.16], [-1.69, -8.93, 22.22], [-1.73, -6.96, 23.43], [1.73, -6.96, 23.29], [1.68, -5.0, 24.37], [0.07, -7.92, 24.48], [0.14, -5.88, 26.41], [-1.85, -3.06, 7.37], [-3.41, -3.95, 9.32], [-0.07, -4.01, 9.21], [0.0, -1.98, 10.31], [-1.74, -4.98, 10.46], [-1.7, -2.97, 11.59], [1.68, -3.0, 11.53], [0.0, -3.98, 13.64], [-3.45, -3.98, 13.64], [-1.72, -4.97, 15.74], [0.0, -1.99, 15.74], [-3.45, -5.97, 16.87], [-1.72, -2.98, 16.87], [0.0, -3.98, 18.01], [-3.45, -3.98, 18.01], [0.0, -1.99, 20.11], [-1.72, -4.97, 20.11], [-1.75, -3.0, 22.16], [-3.41, -5.95, 22.22], [-3.45, -3.98, 23.42], [0.01, -3.97, 23.29], [-0.05, -2.02, 24.38], [-1.66, -4.93, 24.47], [-1.64, -2.93, 26.41], [1.59, -9.03, 7.37], [0.04, -9.92, 9.32], [3.38, -9.98, 9.21], [3.45, -7.95, 10.31], [1.71, -10.95, 10.46], [1.74, -8.94, 11.59], [5.13, -8.97, 11.53], [3.45, -9.95, 13.64], [0.0, -9.95, 13.64], [1.72, -10.94, 15.74], [3.45, -7.96, 15.74], [0.0, -11.94, 16.87], [1.72, -8.95, 16.87], [3.45, -9.95, 18.01], [0.0, -9.95, 18.01], [3.45, -7.96, 20.11], [1.72, -10.94, 20.11], [1.7, -8.96, 22.16], [0.03, -11.91, 22.22], [-0.01, -9.95, 23.43], [3.45, -9.94, 23.29], [3.4, -7.98, 24.37], [1.79, -10.9, 24.47], [1.84, -8.88, 26.41], [-1.74, -3.93, 42.99], [-0.02, -3.93, 41.69], [-0.88, -2.44, 40.38], [-1.74, -3.93, 37.92], [-0.02, -3.93, 36.62], [-0.88, -2.44, 35.32], [-1.75, -3.93, 32.85], [-0.02, -3.93, 31.57], [-0.88, -2.44, 30.3], [3.43, -9.9, 42.99], [-0.02, -0.95, 41.69], [4.29, -8.41, 40.38], [3.42, -9.9, 37.92], [-0.02, -0.95, 36.62], [4.28, -8.41, 35.32], [3.42, -9.9, 32.85], [-0.02, -0.95, 31.57], [4.28, -8.41, 30.29], [0.84, -2.44, 42.99], [-2.6, -5.42, 41.69], [-3.47, -3.93, 40.38], [0.84, -2.44, 37.92], [-2.61, -5.42, 36.62], [-3.47, -3.93, 35.32], [0.84, -2.44, 32.85], [-2.61, -5.42, 31.57], [-3.47, -3.93, 30.29], [0.84, -11.39, 42.99], [-2.6, -2.44, 41.69], [1.7, -9.9, 40.38], [0.84, -11.39, 37.92], [-2.61, -2.44, 36.62], [1.7, -9.9, 35.32], [0.84, -11.39, 32.85], [-2.61, -2.44, 31.57], [1.7, -9.9, 30.3], [0.84, -8.4, 42.99], [2.56, -8.41, 41.69], [1.7, -6.92, 40.38], [0.84, -8.41, 37.92], [2.56, -8.41, 36.62], [1.7, -6.92, 35.32], [0.84, -8.41, 32.85], [2.56, -8.41, 31.57], [1.7, -6.92, 30.3], [0.84, -5.42, 42.99], [2.56, -5.42, 41.69], [1.7, -3.93, 40.38], [0.84, -5.42, 37.92], [2.56, -5.42, 36.62], [1.7, -3.93, 35.32], [0.84, -5.42, 32.85], [2.56, -5.42, 31.57], [1.7, -3.93, 30.29], [3.43, -6.91, 42.99], [-0.02, -9.9, 41.69], [-0.88, -8.41, 40.38], [3.42, -6.92, 37.92], [-0.02, -9.9, 36.62], [-0.88, -8.41, 35.32], [3.42, -6.91, 32.85], [-0.03, -9.9, 31.57], [-0.89, -8.41, 30.29], [-1.74, -6.91, 42.99], [-0.02, -6.91, 41.69], [-0.88, -5.42, 40.38], [-1.74, -6.92, 37.92], [-0.02, -6.92, 36.62], [-0.88, -5.42, 35.32], [-1.75, -6.91, 32.85], [-0.02, -6.92, 31.57], [-0.88, -5.42, 30.3]], "largest_force_eV_per_A": 0.04}, "notes_on_the_results": {"warnings": ["Alone, the slab of RbHoO₂ has states deep in its gap, as a face that isn't fully reconstructed does. Its bare levels, the dipole and the work may therefore be far from a real surface's, and so may the line-up where the crystals hardly bond."]}, "run_times": ["structure search with the learned potential PET-MAD and D3 (144 atoms): 215 s on 16 vCPUs (AMD EPYC).", "r²SCAN+rVV10 potentials and edges of a bulk crystal in our DFT code (4 atoms): 5 s on 16 vCPUs (AMD EPYC).", "HSE06 band edges of a bulk crystal in our DFT code (4 atoms): 18 s on 16 vCPUs (AMD EPYC).", "r²SCAN+rVV10 relaxation of a slab in our DFT code, 3 runs (72 to 144 atoms): 104 to 585 s each on 16 vCPUs (Intel Xeon).", "r²SCAN+rVV10 single point of a slab in our DFT code (144 atoms): 264 s on 60 vCPUs (AMD EPYC).", "r²SCAN+rVV10 single point of a slab in our DFT code, 2 runs (72 atoms): 119 to 160 s each on 16 vCPUs (Intel Xeon)."]}